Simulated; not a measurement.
{"formula": "Sc8NiGa3", "space_group": "P6_3mc", "property": "Bader charges", "method": {"name": "r²SCAN, with Bader's analysis of the density", "program": "our DFT code", "known_error": "In our tests on over 100 crystals, our DFT code's and VASP's mean charges of an element differed by 0.01 e in the median, and by about 0.3 e at most, in perchlorates, where our DFT code's match a calculation with all the electrons."}, "notes": ["A Bader charge is not an oxidation state: in a salt it's usually smaller, and in an alloy it also counts how the atoms share the space.", "Our own script averages the atoms' charges, and gives any maximum of the density on a bond between two like atoms of a non-metal or metalloid to those atoms.", "Electrons between the atoms, as in an electride, count as an atom's unless the density has a maximum there."], "caution": "The crystal's structure or ground state is in some doubt; see the notes after the results.", "values": {"mean_charges_e": {"Sc": 1.31, "Ni": -3.08, "Ga": -2.46}, "mean_basin_volumes_Å3": {"Sc": 13.4, "Ni": 31.9, "Ga": 34.0}}, "structure": {"cell": {"a": 9.415, "c": 6.27}, "sites": [["Sc", "2a", 0, 0, 0], ["Sc", "2b", "1/3", "2/3", 0.1114], ["Sc", "6c", 0.1724, 0.8276, 0.7695], ["Sc", "6c", 0.4706, 0.5294, 0.4802], ["Ni", "2b", "1/3", "2/3", 0.7161], ["Ga", "6c", 0.1645, 0.8355, 0.2395]], "relaxed_in": "r²SCAN", "starting_structure": "a guess, made by putting other elements into another crystal's structure, and relaxing or resizing it with learned potentials"}, "ground_state": {"method": "r²SCAN", "program": "our DFT code", "energy_above_hull_meV_per_atom": 0, "magnetic_order": "antiferromagnetic"}, "notes_on_the_results": {"notes": ["The remaining notes are on the crystal's structure and ground state.", "DFT often gives a metal weak moments that the real one lacks, so this one's may not be real."]}, "run_times": {"this_property": ["Our DFT code, r²SCAN single point with Bader charges (48 atoms, 144 k-points, spin-polarised): 20 min on 16 vCPUs (Intel Xeon)."]}}